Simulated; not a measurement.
{"formula": "Ba2Y3Sn4", "space_group": "P2_1/c", "property": "orbital make-up of the electronic states", "method": {"name": "r²SCAN, with Löwdin's projections of the states", "program": "our DFT code", "known_error": "In our tests on 61 crystals, our DFT code and VASP agreed within 0.05 eV on a centre and 1 point on a share nine times in ten, but another choice of orbitals often changes a share by 10 to 60% of itself, and typically moves a centre by 0.1 eV, or by 0.3 for an early metal's d and 0.7 for a metal's p."}, "notes": ["Our DFT code projects the states on free atoms' orbitals, made orthogonal by Löwdin's method, and our own script averages over energy, so counts and shares are approximate.", "A shell's centre is the mean energy of the middle 80% of its filled states, over all its element's atoms, and its marks are the means around their 10% and 90% points. Its count includes its share of the bonds, so a formally empty shell has one too.", "Energies are from the Fermi level, and states are counted down to −17 eV. A shell may have gaps between its marks, so its centre is a mean and needn't be a level. Weight in a distant band can pull a mark far out, and the centre too.", "Densities of states are of both spins, and are converged to about 5%, except beside narrow peaks and in dips. Those at the Fermi level are averaged over about 0.1 eV, so beside a steep edge they take in its tail.", "The rest of the states lies in shells that aren't named, such as most elements' outer s, or in no orbital, as between the atoms. Most metals' empty p shells aren't projected on, so their neighbours' counts and shares take in part of that weight.", "The empty d shell of Ba is projected on for the shares, and not for the counts.", "The d shells of Ba and Y are wide enough to take in part of the neighbours' states, so their weight in the filled states and at the Fermi level can be too high.", "These states are calculated without spin–orbit coupling, which would split Ba 5p and Sn 5p."], "caution": "The crystal's structure or ground state is in some doubt; see the notes after the results.", "values": {"filled_shells": {"Ba 5p": {"electrons_per_atom": 6.0, "centre_eV": -13.85, "lower_mark_eV": -14.0, "upper_mark_eV": -13.4}, "Y 4d": {"electrons_per_atom": 1.9, "centre_eV": -1.95, "lower_mark_eV": -6.2, "upper_mark_eV": -0.6}, "Sn 5s": {"electrons_per_atom": 1.5, "centre_eV": -7.25, "lower_mark_eV": -8.3, "upper_mark_eV": -5.5}, "Sn 5p": {"electrons_per_atom": 3.5, "centre_eV": -1.88, "lower_mark_eV": -4.0, "upper_mark_eV": -0.9}}, "states_at_the_fermi_level_per_eV_per_atom": 0.21, "mean_states_per_eV_per_atom_in_ranges_from_the_fermi_level": {"−1.5 to 0 eV": 0.69, "−0.3 to 0 eV": 0.12, "0 to 0.3 eV": 0.69, "0 to 1.5 eV": 0.72}, "shares_at_the_fermi_level_percent": {"Y 4d": 54, "Sn 5p": 22, "Ba 5d": 18, "Sn 5s": 1, "the rest": 5}, "states_at_the_fermi_level_per_eV_per_atom_of_its_element": {"Ba 5d": 0.17, "Y 4d": 0.34, "Sn 5s": 0.007, "Sn 5p": 0.1}}, "structure": {"cell": {"a": 8.553, "b": 8.701, "c": 8.298, "beta": 107.55}, "sites": [["Ba", "4e", 0.3117, 0.1735, 0.4359], ["Y", "2a", 0, 0, 0], ["Y", "4e", 0.2496, 0.6676, 0.2461], ["Sn", "4e", 0.0043, 0.6268, 0.8668], ["Sn", "4e", 0.4122, 0.5414, 0.6253]], "relaxed_in": "r²SCAN", "starting_structure": "a guess, made by putting other elements into another crystal's structure, and relaxing or resizing it with learned potentials"}, "ground_state": {"method": "r²SCAN", "program": "our DFT code", "energy_above_hull_meV_per_atom": 3, "magnetic_order": "ferromagnetic", "kind_of_order_is_decided_in_this_method": false}, "notes_on_the_results": {"notes": ["Within 1.5 eV of the Fermi level the density of states, per eV and atom and averaged over about 0.1 eV, is highest (1.38) at −1.35 eV. It stays above half of that from −2.23 to −0.73 eV, which reaches beyond those 1.5 eV. Within 1.5 eV of the Fermi level it is lowest (0.11) at −0.15 eV.", "The remaining notes are on the crystal's structure and ground state.", "The magnetic order is undecided, since the lowest states are too close to rank with confidence. DFT often gives a metal weak moments that the real one lacks, so this one's may not be real."]}, "run_times": {"this_property": ["Our DFT code, r²SCAN single point with density of states, 2 runs (18 atoms, 100 k-points, 576-point k-mesh for the density of states, spin-polarised): 5.8 to 6.1 min each on 16 vCPUs.", "Of these, the runs added for the analysis of the shells (methods run: r²SCAN) used 98 vCPU-minutes.", "Of these, the runs added for the analysis of the Fermi level (methods run: r²SCAN) used 93 vCPU-minutes.", "A calculation may also rest on runs that weren't added for it."]}}